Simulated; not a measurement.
{"film": "amorphous In₂O₃ (in cells of 150 atoms)", "defect": "one H in an oxygen vacancy", "series": "Single H atoms in oxygen vacancies in amorphous In₂O₃ (in cells of 150 atoms), from site to site", "method": "Plane-wave PAW DFT in our DFT code, at the one k-point (¼, ¼, ¼) and at the film's own fixed lattice. r²SCAN found the structures, with the middle of a smooth cutoff at 330 eV in the searches and then at 540 eV. HSE06, DD-PBE0 and HISS are single points at those structures, at 510 eV. DD-PBE0 has 1/ε∞ = 0.238 of exact exchange, by the film's calculated ε∞, and HISS is a double range-separated hybrid. An even number of electrons was relaxed without spin, and then tested for a lower magnetic state in r²SCAN, but in the hybrids only at saddles with a narrow gap. \"HSE06, relaxed\" is no single point, but has each structure converged again in HSE06. At each charge DFT relaxed starting structures about the site, and for a full shell that stayed there a learned potential proposed more. The lowest form at the site was taken, which needn't be the lowest in the cell. Where hops were searched, it then settled, step by step, into any lower minimum that it reaches with its electrons kept, either over less than 0.2 eV or, if that minimum is no hop away, by a way no higher than its lowest hop. Values are for the settled form unless they say otherwise. Only forms with the H on metal were searched, and a hydroxyl beside trapped electrons may lie lower, as one did by 1.1 eV in r²SCAN in a cell of amorphous SnO₂. Further electrons count as the defect's if a metal within 4.2 Å of the H has a good share of them, so their trap may be a new bond beside it. Some starts at −1 moved metals, an O or the H by 1 to 3 Å to make room for one, and how fast such a form arises is unknown. The learned potential followed up only the first round of those starts, and only where that gave a new or lower form. A hop moves an O or H by over 1.5 Å to another site, or changes what an H is bonded to. It keeps any trapped electrons at every minimum and saddle on its way, and in r²SCAN has a barrier back of at least 0.15 eV. Its barrier is r²SCAN's highest saddle over the start, with no zero-point energy or correction for images. Where it has several, those within 0.1 eV of that one were tested too, and some lower ones, as where its prefactor is large. Its rate adds the waiting time over any of them that lengthens the wait by a quarter or more in some method. An untested one may still be the slowest. A rate is along that one way, and counts no time in any minimum but the start. A hop's end may fall further. A single hop may be undone, so these aren't the activation energies of diffusion. Climbing-image nudged elastic bands (NEBs) ran towards the likeliest neighbouring minima. A saddle was sought at each hump, and any that converged was relaxed down both sides, until saddles, or NEBs with no hump, joined the two ends, or a few rounds had run. The lowest hops found are given, with each sort of end in turn. Rates are from harmonic transition-state theory with quantum modes and no thermal expansion, times Skodje and Truhlar's tunnelling factor for a parabolic barrier. A prefactor is one saddle's rate divided by exp(−barrier/kT), so it includes the zero-point energy, which the barrier leaves out. Every method's rate has r²SCAN's prefactor, in which any other mode within 15 cm⁻¹ of zero counts as 15. The modes are the whole cell's, at the lower cutoff. Structures and charges are r²SCAN's. A metal counts as bonded to O and to H within 2.65 and 2.45 Å for In. A bond to O is broken or made if it passes that by 0.15 Å on both sides. Coordinates are in Å from the O, the vacant site, the H or the middle of two H.", "film's_making": "The film is modelled by 6 cubic and periodic cells of 150 atoms, with no surface and no hydrogen of their own. They're fully oxidised (In at +3), so no cation dopes them, and they have no carriers. A learned potential cooled each from a melt, at 30 K/ps from 1,900 to 700 K, at no pressure. 6 more of this film's cells were dropped for beginning to crystallise. r²SCAN relaxed the cells to zero pressure, though a cube keeps a shear stress, mostly of 1 to 2 GPa, and aged them: it put a vacancy (neutral, and +2) or a proton at each O, or a hydride beside each metal atom, relaxed, undid that and relaxed again, and kept forms that were over 0.04 eV lower with no O–O or metal–metal bond. A wider search can still find lower ones. A sputtered or ALD film isn't made so, and its structure may differ.", "known_errors": "A random sample of defects was repeated, across some tens of amorphous oxides of In or Sn with various other cations. At the same structures, 55 r²SCAN barriers differed in VASP by 0.04 eV (root mean square; 5% of their mean). Against the RPA at the same structures, 227 barriers differed by 14% of their mean in r²SCAN, 8% in HSE06, 7% in DD-PBE0 and 18% in HISS (root mean squares). On average r²SCAN's were 7% lower, and HISS's 7% higher. The following tests are of the same methods in amorphous In–Ga–Zn oxides, and not in this film. At 34 sites r²SCAN's search was repeated with twice the effort and another seed. Of their 50 lowest barriers, 37 stayed within 0.05 eV. The rest moved by a median of 24%, and three several-fold, mostly as the defect began in another form. At the full cutoff and with opposite finite differences, 12 hops' r²SCAN prefactors moved by 0.08 of a decade (root mean square; 20%), but the harmonic approximation itself wasn't tested. Converged again in cells eight times as large, in r²SCAN at the lower cutoff, 61 barriers moved by 0.10 eV (root mean square; 12% of their mean), and most where the defect rearranges the film widely. Nine more had saddles whose filled level lay over r²SCAN's conduction edge or within 0.3 eV of it, and at least four of those ionised. Even with their electrons kept at the defect, the nine fell by 25% on average (17% in HSE06 at those structures), and two by over 75%.", "lab_check": "Nothing that this method gives for defects in this film has been checked against measurements. Against six measured amorphous oxides with Sn or Mg, HSE06's gaps were on average 31% too narrow, and HISS's and DD-PBE0's 12 and 15% off (root mean squares). What follows is of the same method in oxides of In, Ga and Zn alone. We found no measured barrier or rate that is known to be this defect's, so these values are unchecked. Models of films' anneals and transistors' drift that were built on like calculations have missed their tests against measurements.", "cell": {"atoms": "In60 O90", "side_Å": 12.61, "film's_density_g/cm³": 7.01}, "site": "cell 2, site 137 (In3), an O that was chosen at random, apart from its cell's others", "charges": [{"charge": "+1", "start": {"vacant_O_site_in_the_perfect_film": {"its_metals_(and_how_many_O_each_has)": "In at 2.10 Å (6 O), In at 2.12 Å (5 O), In at 2.18 Å (5 O)", "Bader_charge_e": -1.28, "electron's_potential_energy_over_the_mean_at_O_eV": -0.25}, "hydrogen_is": "H on metal", "hydrogen": [{"nearest_O_Å": 2.786, "its_metals": "In at 1.92 Å (5 O), In at 1.95 Å (4 O)", "Bader_charge_e": -0.46}]}, "search": "72 relaxations at neighbouring places, 23 NEBs and 27 saddles", "ionising": "It can give electrons to the conduction band, as it becomes a hydroxyl. In r²SCAN the lowest such way found has its top 1.00 eV over the start. That is only an upper bound, and has no rate, since the band lies well over its true edge at this k-point.", "hops": [{"hop": "the O about the H rearrange", "saddles_on_the_way": 1, "at_the_highest": "a rearrangement on the way", "H_moves_Å": [1.33], "film's_change": {"furthest_move": "O by 1.88 Å", "move_over_0.5_Å": "3 O and 1 In", "bonds_broken": "4 In–O", "bonds_made": "5 In–O"}, "saddle": {"its_unstable_mode_moves_most": "O", "hydrogen": [{"nearest_O_Å": 2.708, "its_metals": "In at 1.76 Å (4 O), In at 2.33 Å (4 O)"}], "moving_O's_metals": "In at 1.99 Å (4 O), In at 2.07 Å (5 O), In at 2.54 Å (6 O)", "atoms_within_3.5_Å_of_the_moving_O_xyz": "O 0.00 0.00 0.00; In 1.85 -0.73 0.07; In -0.88 1.79 0.56; In 0.28 0.46 -2.48; H 1.05 -1.16 2.21; O -1.29 1.70 -1.71; In -2.13 -1.22 1.35; O -2.68 0.65 0.57; O 1.87 -0.92 -2.14; O -1.40 -0.88 -2.60; O 0.22 1.98 2.40; O -1.46 -2.85 0.27; In 0.58 0.09 3.35; O 2.99 1.51 0.90; In -3.01 0.50 -1.69", "imaginary_wavenumber_cm⁻¹": 96}, "end": {"hydrogen_is": "H on metal", "hydrogen": [{"nearest_O_Å": 2.572, "its_metals": "In at 1.74 Å (5 O), In at 2.41 Å (5 O)", "Bader_charge_e": -0.37}]}, "end_over_the_start_eV": {"r²SCAN": 0.14, "HSE06": 0.23, "DD-PBE0": 0.21, "HISS": 0.36, "HSE06, relaxed": 0.23}, "barrier_eV": {"HISS": 0.5, "HSE06, relaxed": 0.4}, "barrier's_range_across_methods": {"eV": 0.16, "percent_of_their_mean": 41}, "zero-point_change_eV": -0.04, "rates": {"100 °C": {"prefactor_THz": 52.0, "log10_of_the_rate_per_second": {"r²SCAN": 9.2, "HSE06": 8.4, "DD-PBE0": 8.5, "HISS": 6.9, "HSE06, relaxed": 8.3}, "range_in_decades": 2.2, "H's_rate_over_D's": 0.9}, "250 °C": {"prefactor_THz": 49.0, "log10_of_the_rate_per_second": {"r²SCAN": 10.4, "HSE06": 9.9, "DD-PBE0": 10.0, "HISS": 8.9, "HSE06, relaxed": 9.8}, "range_in_decades": 1.6, "H's_rate_over_D's": 1.0}, "400 °C": {"prefactor_THz": 49.0, "log10_of_the_rate_per_second": {"r²SCAN": 11.2, "HSE06": 10.7, "DD-PBE0": 10.8, "HISS": 9.9, "HSE06, relaxed": 10.7}, "range_in_decades": 1.2, "H's_rate_over_D's": 1.0}}}, {"hop": "H moves among the metals", "saddles_on_the_way": 2, "H_moves_Å": [2.82], "film's_change": {"furthest_move": "O by 2.44 Å", "move_over_0.5_Å": "1 O and 1 In", "bonds_broken": "3 In–O", "bonds_made": "3 In–O"}, "saddle": {"its_unstable_mode_moves_most": "H", "hydrogen": [{"nearest_O_Å": 2.317, "its_metals": "In at 1.75 Å (4 O)", "Bader_charge_e": -0.33}], "imaginary_wavenumber_cm⁻¹": 326}, "end": {"hydrogen_is": "H on metal", "hydrogen": [{"nearest_O_Å": 2.451, "its_metals": "In at 1.88 Å (4 O), In at 2.07 Å (5 O)", "Bader_charge_e": -0.46}]}, "end_over_the_start_eV": {"r²SCAN": -0.4, "HSE06": -0.37, "HISS": -0.28, "HSE06, relaxed": -0.35}, "barrier_eV": {"HSE06": 0.61, "DD-PBE0": 0.6, "HISS": 0.77, "HSE06, relaxed": 0.64}, "barrier's_range_across_methods": {"eV": 0.23, "percent_of_their_mean": 36}, "zero-point_change_eV": -0.05, "rates": {"100 °C": {"prefactor_THz": 160.0, "log10_of_the_rate_per_second": {"r²SCAN": 6.9, "HSE06": 5.9, "DD-PBE0": 6.1, "HISS": 3.8, "HSE06, relaxed": 5.6}, "range_in_decades": 3.1, "H's_rate_over_D's": 1.2}, "250 °C": {"prefactor_THz": 150.0, "log10_of_the_rate_per_second": {"r²SCAN": 8.9, "HSE06": 8.3, "DD-PBE0": 8.4, "HISS": 6.7, "HSE06, relaxed": 8.0}, "range_in_decades": 2.2, "H's_rate_over_D's": 1.2}, "400 °C": {"prefactor_THz": 140.0, "log10_of_the_rate_per_second": {"r²SCAN": 10.1, "HSE06": 9.6, "DD-PBE0": 9.7, "HISS": 8.4, "HSE06, relaxed": 9.4}, "range_in_decades": 1.7, "H's_rate_over_D's": 1.3}}}, {"hop": "from H on metal to a hydroxyl", "saddles_on_the_way": 1, "H_moves_Å": [1.97], "film's_change": {"furthest_move": "In by 0.49 Å", "bonds_broken": "1 In–O", "bonds_made": "1 In–O"}, "saddle": {"its_unstable_mode_moves_most": "H", "hydrogen": [{"nearest_O_Å": 1.529, "its_metals": "In at 2.03 Å (4 O), In at 2.25 Å (5 O)", "Bader_charge_e": -0.13}], "atoms_within_3.5_Å_of_the_moving_H_xyz": "H 0.00 0.00 0.00; O 1.10 -0.93 0.52; In -0.18 0.53 -1.95; In -1.23 1.41 1.25; O -0.49 -0.25 2.47; In -0.44 -2.16 1.59; O 0.23 -1.55 -2.37; In 2.14 -1.38 -1.31; In 1.81 0.52 2.21; O 1.93 0.69 -2.11; O 0.80 2.31 1.65; O -1.65 -2.82 0.10", "imaginary_wavenumber_cm⁻¹": 1251}, "end": {"hydrogen_is": "a hydroxyl", "hydrogen": [{"nearest_O_Å": 0.975, "next_O_Å": 2.31, "between_those_O_Å": 2.59, "nearest_O's_metals": "In at 2.17 Å (6 O), In at 2.40 Å (7 O), In at 2.49 Å (5 O), In at 2.58 Å (5 O)", "Bader_charge_e": 0.51}], "trapped_electrons": {"of_the_highest_filled_level": "In with 5 O has 15% (and gains 0.53 e), In with 4 O has 13% (and gains 0.49 e)", "closest_of_those_metals": "In–In at 3.35 Å, against 3.66 in the perfect film"}}, "end_over_the_start_eV": {"r²SCAN": 0.04, "HSE06": -0.03, "DD-PBE0": -0.03, "HISS": 0.16, "HSE06, relaxed": -0.04}, "barrier_eV": {"HSE06": 1.17, "DD-PBE0": 1.16, "HISS": 1.42, "HSE06, relaxed": 1.17}, "barrier's_range_across_methods": {"percent_of_their_mean": 28}, "zero-point_change_eV": -0.08, "rates": {"100 °C": {"prefactor_THz": 990.0, "log10_of_the_rate_per_second": {"r²SCAN": 0.4, "HSE06": -0.7, "DD-PBE0": -0.7, "HISS": -4.2, "HSE06, relaxed": -0.9}, "range_in_decades": 4.6, "H's_rate_over_D's": 3.4}, "250 °C": {"prefactor_THz": 350.0, "log10_of_the_rate_per_second": {"r²SCAN": 4.1, "HSE06": 3.3, "DD-PBE0": 3.4, "HISS": 0.8, "HSE06, relaxed": 3.2}, "range_in_decades": 3.3, "H's_rate_over_D's": 2.0}, "400 °C": {"prefactor_THz": 240.0, "log10_of_the_rate_per_second": {"r²SCAN": 6.3, "HSE06": 5.7, "DD-PBE0": 5.7, "HISS": 3.7, "HSE06, relaxed": 5.6}, "range_in_decades": 2.6, "H's_rate_over_D's": 1.7}}}], "notes": ["It also shifts to and from a neighbouring place, over less than 0.2 eV and with too low a barrier back to count as a hop."]}], "note_on_the_runs": "A run of rough relaxations has up to four, with the time of all and the steps of the longest.", "run_times": ["rough r²SCAN relaxations of a search, in our DFT code, 18 runs (150 atoms): 363 to 2,142 s each on 4 vCPUs (AMD EPYC, Intel Xeon).", "rough r²SCAN bands, with their saddles and descents, in our DFT code, 23 runs (150 atoms): 216 to 6,434 s each on 4 vCPUs (AMD EPYC, Intel Xeon).", "r²SCAN saddle search and single point, in our DFT code, 4 runs (150 atoms): 186 to 616 s each on 8 vCPUs (AMD EPYC, Intel Xeon).", "single points in HSE06, DD-PBE0, HISS, with the search for lower states, in our DFT code, 6 runs (150 atoms): 608 to 1,280 s each on 16 vCPUs (AMD EPYC, Intel Xeon).", "HSE06 saddle search and single point, in our DFT code, 3 runs (150 atoms): 512 to 1,563 s each on 16 vCPUs (AMD EPYC, Intel Xeon).", "r²SCAN relaxation and single point, in our DFT code, 3 runs (150 atoms): 168 to 503 s each on 8 vCPUs (AMD EPYC, Intel Xeon).", "HSE06 relaxation and single point, in our DFT code, 3 runs (150 atoms): 587 to 839 s each on 16 vCPUs (AMD EPYC, Intel Xeon).", "the whole cell's rough r²SCAN force constants, by finite differences, in our DFT code, 4 runs (150 atoms): 144 to 175 s each on one H100."]}